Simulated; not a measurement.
{"formula": "FeCo5Pt12", "space_group": "Cmmm", "property": "magnetocrystalline anisotropy and orbital moments", "method": {"name": "r²SCAN with spin–orbit coupling, in the projected form, by second variation, summed by tetrahedra", "program": "dft", "known_error": "On 20 ferromagnetic metals in our tests, given their measured structures and orders, it had the measured easy direction for 16 and the anisotropy constant within a factor of two for 10, but another order can reverse its sign. r²SCAN has no unique form for spins that can tilt. On 60 random magnets with small cells, in the DFT code but with smearing, older PAW data and coarser k-meshes, the spin–orbit part in its multicollinear form, which we trust less, differed from the projected form's by a median of 21%, and had the other sign for 6. In the projected form, second variation came within 10% of self-consistent runs for 56 of the 58 of those that had both."}, "notes": ["With so heavy an element, second variation can be a third off a self-consistent result.", "The anisotropy is for 0 K, and includes the dipolar energy. We haven't tested the orbital moments against measurements.", "An element's sites are numbered as they come in the structure.", "The remaining notes are on the crystal's structure and ground state.", "r²SCAN can give a metal moments that are too large, or that the real one lacks, and can choose the wrong order."], "caution": "Some of these results are doubtful; see the notes after them.", "structure": {"cell": {"a": 11.448, "b": 11.534, "c": 3.844}, "sites": [["Fe", "2a", 0, 0, 0], ["Co", "2c", 0.5, 0, 0.5], ["Co", "4i", 0, 0.3368, 0], ["Co", "4j", 0, 0.1678, 0.5], ["Pt", "4g", 0.3413, 0, 0], ["Pt", "4h", 0.1571, 0, 0.5], ["Pt", "8p", 0.157, 0.1675, 0], ["Pt", "8q", 0.1578, 0.3336, 0.5]], "relaxed_in": "r²SCAN", "starting_structure": "a guess, made by putting other elements into another crystal's structure, and relaxing or resizing it with learned potentials"}, "values": {"anisotropy_constant_MJ_per_m3": 0.19, "anisotropy_energy_meV_per_magnetic_atom": 0.049, "easy_axis": "b", "hard_axis": "a", "direction_is_clear_of_the_k_point_error": false, "spin_magnetisation_T": 0.79, "orbital_moments_μB": {"spins along b": {"Fe": 0.064, "Co1": 0.026, "Co2": 0.029, "Co3": 0.025, "Pt1": 0.065, "Pt2": 0.062, "Pt3": 0.058, "Pt4": 0.062}, "spins along c": {"Fe": 0.058, "Co1": 0.037, "Co2": 0.027, "Co3": 0.025, "Pt1": 0.064, "Pt2": 0.058, "Pt3": 0.06, "Pt4": 0.063}}}, "ground_state": {"method": "r²SCAN", "program": "dft", "energy_above_hull_meV_per_atom": 0, "magnetic_order": "ferromagnetic"}, "notes_on_the_results": {"notes": ["Spin–orbit coupling is added to the collinear state by second variation. In r²SCAN the spin moments within atomic spheres are Fe 3.43, Co1 2.27, Co2 2.24, Co3 2.19, Pt1 0.28, Pt2 0.30, Pt3 0.29, Pt4 0.29 μB. The magnetic atoms are taken to be those of Fe, Co1, Co2 and Co3.", "The easiest direction comes out as b. Spins along c cost 0.049 meV per magnetic atom more, and along a, the hardest, 0.071. The barrier between the first two is K = 0.187 MJ/m³, to within about 0.200 from the k-points and how they are summed. K is too near its error, so which direction is easier isn't settled.", "In meV per magnetic atom, the energy along c less that along b is made of +0.042 from spin–orbit coupling in second variation with smearing, +0.008 from removing the smearing and −0.001 from the dipolar fields between the atoms (without a sample's shape). Half the change in each element's spin–orbit energy is Fe +0.010, Co −0.001, Pt +0.026. That splits what two elements cause together equally between them, and would add up to the first part if second order were exact.", "Orbital moments are means over a site's atoms, projected on orthogonalised (Löwdin) atomic orbitals, in second variation, and positive where parallel to the atom's spin.", "The anisotropy field 2|K|/M would be 0.59 T and the hardness 0.61, but no field, magnetic hardness or energy product is given as a value, since K's sign isn't settled.", "The dipolar part is summed over the spin density of the run without spin–orbit coupling. It leaves out each atom's field on itself, taking an atom to be all the points that lie nearest to it.", "In its projected form, r²SCAN sees the spin density only along the direction that is being tested, so a tilt of the spins away from that direction has no exchange field.", "By the DFT code's own check, second variation's spin–orbit part may be off even in sign, through terms of higher order in the coupling or too coarse a k-mesh.", "The finest k-mesh has 5,832 points. The directions' energies are summed on it by tetrahedra, which have no smearing but converge more slowly with the k-mesh. The density, the spin and orbital moments and the elements' shares have a Gaussian smearing of 0.1 eV. The PAW data and the cutoff, of 627 eV, are the defaults of the DFT code."]}, "run_times": {"this_property": ["r²SCAN single point (18 atoms, 216 k-points, spin-polarised): 2.3 min on 8 vCPUs (Intel Xeon).", "NumPy and SciPy, dipolar sum over the spin density: 16 s on 8 vCPUs (Intel Xeon).", "r²SCAN single point with force-theorem magnetic anisotropy, continued from the converged state, 2 runs (18 atoms, 216 k-points, spin-polarised): 12 min (1,728-point k-mesh for the non-self-consistent bands) and 22 min (5,832-point k-mesh for the non-self-consistent bands) on 8 vCPUs (Intel Xeon).", "Together these used 4.8 vCPU-hours."]}}